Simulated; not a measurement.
{"formula": "K3ZrSe3", "space_group": "C2/m", "property": "Bader charges", "method": {"name": "r²SCAN+rVV10, with Bader's analysis of the density", "program": "our DFT code", "known_error": "In our tests on over 100 crystals, our DFT code's and VASP's mean charges of an element differed by 0.01 e in the median, and by about 0.3 e at most, in perchlorates, where our DFT code's match a calculation with all the electrons."}, "notes": ["A Bader charge is not an oxidation state: in a salt it's usually smaller, and in an alloy it also counts how the atoms share the space.", "Our own script averages the atoms' charges, and gives any maximum of the density on a bond between two like atoms of a non-metal or metalloid to those atoms."], "caution": "The crystal's structure or ground state is in some doubt; see the notes after the results.", "structure": {"cell": {"a": 8.866, "b": 13.456, "c": 8.078, "beta": 103.05}, "sites": [["K", "4g", 0, 0.1699, 0], ["K", "4h", 0, 0.2684, 0.5], ["K", "4i", 0.3939, 0, 0.1337], ["Zr", "4i", 0.1607, 0, 0.6387], ["Se", "4i", 0.1178, 0, 0.3061], ["Se", "8j", 0.2023, 0.3449, 0.2215]], "relaxed_in": "r²SCAN+rVV10", "starting_structure": "a guess, made by putting other elements into a known structure and scaling its cell"}, "values": {"mean_charges_e": {"K": 0.81, "Zr": 1.6, "Se": -1.34}, "mean_basin_volumes_Å3": {"K": 23.7, "Zr": 18.6, "Se": 48.1}}, "ground_state": {"method": "r²SCAN+rVV10", "program": "our DFT code", "energy_above_hull_meV_per_atom": 48, "magnetic_order": "none"}, "notes_on_the_results": {"notes": ["The remaining notes are on the crystal's structure and ground state.", "At its size, the gap in r²SCAN+rVV10 is typically 20 to 40% too narrow, by our tests, and can be under half the real one."]}, "run_times": {"this_property": ["Our DFT code, r²SCAN+rVV10 single point with Bader charges (14 atoms, 84 k-points): 26 s on 16 vCPUs (Intel Xeon)."]}}